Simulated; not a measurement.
{"series": "Adsorption of OHx on hydroxylated wurtzite ZnO(10-10), with 3.0 terminal OH, 3.0 bridging OH and 3.0 H₂O per nm²", "what_changes": "the number of H", "about": "These values are gathered from the members' own records, and the series may have further members that aren't given here. A pair of members is compared in the methods that have both. The methods disagree on it if two put it in opposite orders, each by more than any stated margin, and it's otherwise too close to tell if one is within that margin. Signs are counted likewise. A percentage is null where the mean size is within the margin. Agreement between methods doesn't show that they're right.", "quantities": [{"quantity": "adsorption energy, in eV", "methods_and_checks": ["Plane-wave PAW DFT, with one adsorbate in a periodic slab's cell. A learned potential proposed the poses, r²SCAN+rVV10 relaxed the best, and the other functionals took its lowest structure, which they relaxed again on metals and left as it was elsewhere, so another form may be lower in them. Each value is for the lowest structure found in which the adsorbate stays whole, counted from the clean slab and the free adsorbate, and is negative for binding. A member that reacted in every start, or in effect in its lowest structure, is missing. Reactions weren't searched for and no barrier was calculated, so a member with no remark on a lower product may be only metastable too. Members can also differ in their cell, as each one's coverage shows, and unlike surfaces in their slab's thickness and in how fully they're ended."], "members": [{"member": "O", "note": "0.7 per nm²; O bonded to the surface's Zn at 2.03 Å, with 2 Zn–O bonds of the slab opened, reaching below the outermost atoms; the search also met a lower product of a reaction, at -1.87 eV in r²SCAN+rVV10; its class is unchecked against measurements", "r²SCAN+rVV10": -1.8, "rev-vdW-DF2": -2.11, "RPBE-D3": -1.71, "HSE06-D3": -1.6, "ωB97M-V": -1.64}, {"member": "OH", "note": "0.7 per nm²; O bonded to the surface's Zn at 2.02 Å; the search also met a lower product of a reaction, at -0.92 eV in r²SCAN+rVV10; that product may have a partly filled band, so its energy may depend more than usual on the coverage; its class is unchecked against measurements; its own record has a doubt", "r²SCAN+rVV10": -0.89, "rev-vdW-DF2": -1.06, "RPBE-D3": -0.87, "HSE06-D3": -0.01}, {"member": "H2O", "note": "0.7 per nm²; hydrogen-bonded; its class is unchecked against measurements", "r²SCAN+rVV10": -0.66, "rev-vdW-DF2": -0.58, "RPBE-D3": -0.52, "HSE06-D3": -0.62, "ωB97M-V": -0.54}], "agreement": {"margin": 0.05, "all methods": {"on_each_member's_sign": {"agree": 2, "disagree": 0, "too_close_to_tell": 1}, "on_each_pair's_order": {"agree": 2, "disagree": 1}}, "rev-vdW-DF2 against r²SCAN+rVV10": {"on_each_member's_sign": {"agree": 3, "disagree": 0}, "on_each_pair's_order": {"agree": 3, "disagree": 0}, "mean_difference": -0.133, "mean_absolute_difference_as_percent_of_the_mean_size": 16.7, "mean_absolute_difference_in_changes_between_members_as_percent_of_their_mean_size": 34.2}, "RPBE-D3 against r²SCAN+rVV10": {"on_each_member's_sign": {"agree": 3, "disagree": 0}, "on_each_pair's_order": {"agree": 3, "disagree": 0}, "mean_difference": 0.0833, "mean_absolute_difference_as_percent_of_the_mean_size": 7.5, "mean_absolute_difference_in_changes_between_members_as_percent_of_their_mean_size": 10.5}, "HSE06-D3 against r²SCAN+rVV10": {"on_each_member's_sign": {"agree": 2, "disagree": 0, "too_close_to_tell": 1}, "on_each_pair's_order": {"agree": 2, "disagree": 1}, "mean_difference": 0.373, "mean_absolute_difference_as_percent_of_the_mean_size": 33.4, "mean_absolute_difference_in_changes_between_members_as_percent_of_their_mean_size": 73.7}, "ωB97M-V against r²SCAN+rVV10": {"on_each_member's_sign": {"agree": 2, "disagree": 0}, "on_each_pair's_order": {"agree": 1, "disagree": 0}, "mean_difference": 0.14, "mean_absolute_difference_as_percent_of_the_mean_size": 11.4, "mean_absolute_difference_in_changes_between_members_as_percent_of_their_mean_size": 3.5}}}]}